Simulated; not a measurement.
{"reaction": "Ni(tmeda)Cl2 + Si2H6 → Ni(tmeda)(SiH3)Cl + SiH3Cl", "what": "Silylation in the gas: Cl on Ni changes places with SiH3 on the Si of Si2H6.", "abbreviations": {"tmeda": "tetramethylethylenediamine, C6H16N2"}, "about": "One reaction of two uncharged molecules in the gas. The first is a precursor for atomic layer or chemical vapour deposition, a fragment of one or the product of its earlier exchanges, and the other a co-reactant, etchant, by-product or radical that it may meet. Such reactions run where doses overlap, and are only analogues of those on a surface. The reaction was listed by rule, so the same pair may react faster in another way, and its molecules may never have been made. Each is taken as a monomer, though some, such as BH3 and many of Al's, dimerise. Formulas show which atoms are joined, and no multiple bonds.", "method": {"program": "PySCF 2.15.1, in Gaussian basis sets with density fitting. Elements beyond Kr have scalar-relativistic core potentials, and lighter ones no relativity.", "search": "The learned potential OrbMol-v2 searched each molecule's shapes, conformers and spins. It sought the path from random guesses with the bonds half made, and by drawing the free molecules together, and followed each saddle down on both sides. Isomers of one complex are taken to interconvert freely.", "structures": "The lowest few forms of each molecule and the lowest path's saddles were relaxed in ωB97X-D3(BJ), in def2-TZVP with def2-SVP on C and H. So were that path's intermediates, and the reactants' complex and the deepest one where the potential binds them by over 34 kJ/mol, in one whole spin. That functional also gave the harmonic vibrations (by finite differences), the dipoles, the Mayer bond orders and the Hirshfeld charges, whose free atoms are spherical, spin-restricted Hartree–Fock ones. A structure that is marked as repeated is ωB97X-V's instead, as are its vibrations.", "energies": "Single points on those structures in def2-TZVPD, with no counterpoise correction. ωB97M-V is the main method, and each molecule has the spin that is lowest in it. Open shells are unrestricted, and so is a singlet saddle, pair's complex or molecule with a partly filled d shell, where ωB97X-D3(BJ) finds that lower. Those states were tested for stability only in that functional, from which the others start. The d⁰ molecules of Cr, Ru and Os were tested too, unless a doubt says otherwise, but are taken as open shells only where all four functionals prefer that by 8 kJ/mol or more, since exact exchange favours it. Other singlet molecules are restricted and untested. r²SCAN has no exact exchange, and usually puts barriers too low. Spin–orbit coupling is left out, but for the levels of free O, OH and halogen atoms, which are from separate first-order PBE0 runs in our DFT code.", "thermal_terms": "Ideal gases at 1 bar, of rigid rotors with unscaled harmonic vibrations, each in one conformer. The entropy of modes under about 100 cm⁻¹ is damped by Grimme's formula. All the methods share these terms.", "rates": "Transition-state theory from the free reactants over each saddle, with Eckart's tunnelling. That is in series with their meeting, as hard spheres 5 Å across, and with the products' parting, by detailed balance with such a meeting (or for a single product, with its falling apart at kT/h). They're forward rates, in the limit of high pressure, with any complex in a steady state. An error of 10 kJ/mol changes one eightfold at 300 °C. The shared entropies' error can be tenfold too, and isn't in the spread."}, "known_errors": ["Against measurements on small molecules, ωB97M-V missed three of our five marks. Its reaction enthalpies are off by 7 kJ/mol on average (8%) in 27 cases with no transition metal, which passed, and by 20 (24%) in 14 with one, which missed. Its 16 rates of abstraction are off threefold on average, which passed. Its 12 other rates are off twentyfold, and their changes between like cases by 106%, which missed. The worst are its only two of transition metals: Ti(NMe2)4 with NH3 is ten million times too slow, for no known reason, and Fe(CO)4 with H2, which changes spin, 20,000 times too fast. Its 20 activation energies are off by 7 kJ/mol (42%), which missed. In that order CCSD(T), which lacks that Ti case, is off by 6%, 16%, elevenfold, eightfold and 21%. Four more cases have no calculated rate. Nearly all the rates are of silanes and germanes, and none is of Mo, W, Ru, Rh or Ir, nor of an exchange between centres, a silylation, an addition to an oxo or a transfer of O.", "In 47 random cases with a rate, most of them small, a separate search from other random starts gave one over ten times higher in 1 (2%), by 300,000 times, and over ten times lower in 2.", "DFT refines only the potential's lowest saddle for a stage, unless that fails. "], "molecules": {"Ni(tmeda)Cl2": {"spin": "triplet", "reacting_bonds": ["Ni–Cl 2.21 Å, order 0.83"], "charges_e": ["Ni +0.28"], "dipole_D": 8.09, "symmetry_number": 2}, "Si2H6": {"spin": "singlet", "reacting_bonds": ["Si–Si 2.33 Å, order 0.95"], "charges_e": ["Si +0.20"], "dipole_D": 0.0, "symmetry_number": 6}, "Ni(tmeda)(SiH3)Cl": {"spin": "singlet", "other_spins_over_it_kJ_mol": {"triplet": {"ωB97M-V": 4.5, "PW6B95-D3(BJ)": 8.4, "PBE0-D3(BJ)": 0.1, "r²SCAN-D4": 24.7}}, "reacting_bonds": ["Ni–Si 2.22 Å, order 0.95"], "charges_e": ["Ni -0.04"], "dipole_D": 9.54, "symmetry_number": 1}, "SiH3Cl": {"spin": "singlet", "reacting_bonds": ["Si–Cl 2.05 Å, order 1.13"], "charges_e": ["Si +0.34"], "dipole_D": 1.34, "symmetry_number": 3}}, "reaction_enthalpy_at_298_K_kJ_mol": {"ωB97M-V": 45.4, "PW6B95-D3(BJ)": 44.2, "PBE0-D3(BJ)": 55.3, "r²SCAN-D4": 24.1, "signs": "agree"}, "of_which_zero_point_kJ_mol": 4.7, "reaction_entropy_at_298_K_J_mol_K": -19.9, "ωB97M-V_reaction_free_energy_at_1_bar_kJ_mol": {"100 °C": 52.8, "200 °C": 54.9, "300 °C": 57.1, "400 °C": 59.3}, "paths": [{"whole_spin": "singlet", "tries": 264, "path": "The lowest found. A lower one may exist.", "stages": [{"saddle_between": "the reactants' complex and the products' complex, by descents in DFT", "imaginary_mode_cm-1": "67i", "enthalpy_over_the_free_reactants_at_298_K_kJ_mol": {"ωB97M-V": 100.7, "PW6B95-D3(BJ)": 95.9, "PBE0-D3(BJ)": 112.1, "r²SCAN-D4": 74.1, "range": "38.0 kJ/mol, 40% of their mean size", "signs": "agree"}, "of_which_zero_point_kJ_mol": 6.5, "entropy_at_298_K_J_mol_K": -189.1, "parting": ["Ni–Cl 2.33 Å, order 0.37", "Si–Si 3.40 Å, order 0.04"], "forming": ["Ni–Si 2.22 Å, order 0.93", "Si–Cl 2.11 Å, order 0.92"], "other_bonds_between_the_two": ["Ni–Si 2.80 Å, order 0.18", "Cl–Si 2.71 Å, order 0.21"], "charge_on_the_first_reactants_atoms_e": 0.02}]}, {"whole_spin": "triplet", "tries": 240, "path": "The lowest found. A lower one may exist.", "stages": [{"saddle_between": "the reactants' complex and the products' complex, by descents in DFT", "imaginary_mode_cm-1": "226i", "enthalpy_over_the_free_reactants_at_298_K_kJ_mol": {"ωB97M-V": 111.2, "PW6B95-D3(BJ)": 95.4, "PBE0-D3(BJ)": 102.1, "r²SCAN-D4": 91.3, "range": "19.9 kJ/mol, 20% of their mean size", "signs": "agree"}, "of_which_zero_point_kJ_mol": 8.0, "entropy_at_298_K_J_mol_K": -189.8, "parting": ["Ni–Cl 2.61 Å, order 0.29", "Si–Si 2.56 Å, order 0.55"], "forming": ["Ni–Si 2.52 Å, order 0.48", "Si–Cl 2.25 Å, order 0.75"], "other_bonds_between_the_two": ["Ni–Si 2.42 Å, order 0.38", "Ni–H 1.88 Å, order 0.20"], "charge_on_the_first_reactants_atoms_e": 0.09, "spin_on_them": 1.77, "structure_Å": "Ni 0.00 0.00 0.00; C 2.72 -0.73 -1.13; H 2.81 -1.32 -0.21; H 3.37 -1.13 -1.92; H 3.03 0.29 -0.88; N 1.32 -0.70 -1.59; C 1.26 0.12 -2.82; H 0.22 0.18 -3.18; H 1.89 -0.32 -3.61; H 1.61 1.13 -2.60; C 0.82 -2.05 -1.86; H 1.55 -2.63 -2.45; H -0.09 -1.96 -2.47; C 0.51 -2.78 -0.57; H 1.40 -2.82 0.06; H 0.20 -3.82 -0.78; N -0.55 -2.09 0.21; C -0.50 -2.59 1.60; H -1.30 -2.13 2.18; H 0.46 -2.31 2.05; H -0.62 -3.69 1.61; C -1.88 -2.39 -0.34; H -2.63 -1.80 0.19; H -1.93 -2.11 -1.40; H -2.11 -3.46 -0.24; Cl -1.91 0.65 -1.66; Cl 1.46 0.05 1.74; Si -0.81 2.23 -0.49; H -0.83 3.08 -1.72; H 0.63 1.70 -0.49; H -0.98 3.26 0.57; Si -1.69 1.01 1.58; H -1.10 1.75 2.72; H -2.15 -0.33 2.04; H -2.98 1.69 1.24"}]}], "rates": {"whole_spin": "singlet", "°C": [100, 200, 300, 400], "log10_rate_constant_cm3_per_molecule_and_s": {"ωB97M-V": [-30.4, -27.3, -25.3, -23.8], "PW6B95-D3(BJ)": [-29.8, -26.8, -24.9, -23.5], "PBE0-D3(BJ)": [-32.0, -28.6, -26.3, -24.7], "r²SCAN-D4": [-26.7, -24.4, -22.9, -21.8], "range": [5.3, 4.2, 3.4, 2.9]}, "ωB97M-V_log10_chance_per_collision": [-20.9, -17.9, -15.9, -14.5], "ωB97M-V_limited_at_300_°C_by": "a saddle", "ωB97M-V_tunnelling_factor_at_the_highest_saddle": [1.0, 1.0, 1.0, 1.0]}, "doubts": ["Some of these results are doubtful; see the notes after them."], "notes_on_the_results": {"doubts": ["The rate is the singlet path's, which the reactants in their lowest spins can reach only by a change of spin. That crossing wasn't calculated, and can make it far slower."]}, "run_times": ["search over shapes, conformers and spins, with the learned potential OrbMol-v2, 2 runs (27 to 30 atoms): 150 to 174 s each on 16 vCPUs (AMD EPYC).", "ωB97X-D3(BJ) relaxations and vibrations, and single points in four functionals, in PySCF, 2 runs (27 to 30 atoms): 5,583 to 8,858 s each on 16 vCPUs (AMD EPYC, Intel Xeon).", "search over shapes, conformers and spins, with the learned potential OrbMol-v2, 2 runs (5 to 8 atoms): 12 to 16 s each on 4 vCPUs (AMD EPYC, Intel Xeon).", "ωB97X-D3(BJ) relaxations and vibrations, and single points in four functionals, in PySCF, 2 runs (5 to 8 atoms): 37 to 60 s each on 4 vCPUs (AMD EPYC).", "search for a reaction's path, with the learned potential OrbMol-v2, 4 runs (35 atoms): 1,902 to 3,350 s each on 16 vCPUs (AMD EPYC, Intel Xeon).", "ωB97X-D3(BJ) saddle search and vibrations, and single points in four functionals, in PySCF, 2 runs (35 atoms): 11,701 to 18,586 s each on 32 vCPUs (AMD EPYC, Intel Xeon).", "ωB97X-D3(BJ) relaxation of a complex, its vibrations, and single points in four functionals, in PySCF (35 atoms): 7,409 s on 32 vCPUs (Intel Xeon).", "ωB97X-V relaxation of a complex, its vibrations, and single points in four functionals, in PySCF (35 atoms): 14,849 s on 32 vCPUs (AMD EPYC)."]}